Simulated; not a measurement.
{"formula": "RaPdO3", "space_group": "P6_3/mmc", "property": "effective masses", "method": {"name": "r²SCAN without spin–orbit coupling or phonons, as the bare bands' conductivity masses, averaged over each edge's carriers at 300 K", "program": "The DFT code and BoltzTraP2 26.3.1", "known_error": "We have no test on the edges of a gap that may lie between d levels, whose masses depend strongly on the functional."}, "notes": ["A carrier's mass is the harmonic mean over directions.", "The distance to the next band is the least at one k-point, among the states within 0.1 eV of the edge.", "Spin–orbit coupling on its heavy atoms can change the masses markedly.", "Coordinates of k are in the reciprocal axes of the conventional cell.", "The remaining notes are on the crystal's structure and ground state.", "Nearly all the compounds of Ra from which the hull is built are copies of like elements' compounds, so a missing competing phase is likelier than usual.", "In our tests on compounds of Rh, Ir, Pd, Pt or Au with oxygen or a halogen, the gap in r²SCAN was typically 30 to 50% narrower than HSE06's, which may itself be too wide."], "caution": "Some of these results are doubtful; see the notes after them.", "structure": {"cell": {"a": 5.848, "c": 5.267}, "sites": [["Ra", "2c", "1/3", "2/3", 0.25], ["Pd", "2a", 0, 0, 0], ["O", "6h", 0.8491, 0.6982, 0.25]], "relaxed_in": "r²SCAN", "starting_structure": "a guess, made by putting other elements into another crystal's structure, with its cell estimated from like compounds, by learned potentials and a fit to DFT's volumes"}, "values": {"electron_mass_mₑ": 1.3, "electron_masses_by_direction_mₑ": {"in the ab plane": 2.0, "along c": 0.72}, "electron_density_of_states_mass_mₑ": 4.2, "effective_density_of_conduction_states_at_300_K_per_cm3": 2.2e+20, "conduction_bottom_at": "near k = (0.49, 0, 0.36)", "distance_to_the_next_conduction_band_eV": 0.1, "hole_mass_mₑ": 2.9, "hole_masses_by_direction_mₑ": {"in the ab plane": 3.6, "along c": 2.1}, "hole_density_of_states_mass_mₑ": 4.7, "effective_density_of_valence_states_at_300_K_per_cm3": 2.6e+20, "valence_top_at": "Γ", "distance_to_the_next_valence_band_eV": 0.0}, "ground_state": {"method": "r²SCAN", "program": "dft", "energy_above_hull_meV_per_atom": 0, "magnetic_order": "none"}, "notes_on_the_results": {"notes": ["Two bands meet at the valence top, to within 5 meV.", "The gap of these bands, 1.72 eV, is well under HSE06's with spin–orbit coupling, 2.96, so their edges may be other states than the real ones, or have other shapes."]}, "run_times": {"this_property": ["r²SCAN single point with band energies, 2 runs (10 atoms, 80 k-points): 8 s (bands at 1 k-point) and 16 s (bands at 40 k-points) on 4 vCPUs (Intel Xeon).", "r²SCAN single point with band energies, 5 runs (10 atoms, 80 k-points): from 12 s (bands at 177 k-points) to 25 s (bands at 320 k-points) on 16 vCPUs (Intel Xeon), summing to 93 s.", "BoltzTraP2, band interpolation and Boltzmann transport (10 atoms, 6 bands, 636 irreducible k-points): 32 s on 4 vCPUs (AMD EPYC).", "Together these used 29 vCPU-minutes."]}}